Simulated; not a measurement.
{"property": "how strain changes a point defect's energies", "host": "monoclinic ZrO2", "formula": "ZrO2", "defect": "Cl on a site of O paired with Ta on a site of Zr", "symbol": "Cl_O–Ta_Zr", "method": "Plane-wave PAW DFT, in a supercell of 144 sites with one k-point away from Γ, Gaussian smearing of 0.01 eV and no symmetry, at 0 K and without vibrations, dispersion or spin–orbit coupling. Each charge starts from its own lowest site, structure and spin, which a search of many sites, rebonded shapes and random moves had found in r²SCAN and HSE06, without strain and with an older build. HSE06 relaxed the atoms to 0.005 eV/Å without strain, and to 0.01 at each strain of the series. DD-r²SCAN and r²SCAN each moved the atoms again, without strain. Each method has its own lattice and elastic constants, and its cutoff's middle is 510 eV in HSE06, 570 eV in DD-r²SCAN and 570 eV in r²SCAN. DD-r²SCAN is a dielectric-dependent global hybrid on r²SCAN, whose 20.6% of exact exchange is the inverse of r²SCAN's optical permittivity. Each relaxed cell was searched for lower electronic states, with an open shell's net spin held. A strained one starts from the unstrained structure and magnetic order, so another form may come lower under strain. Dipoles come from the stress less the perfect supercell's, averaged over the defect's own symmetry. Charged formation energies have Kumagai and Oba's correction, with r²SCAN's static permittivity and its slope in the strain. Their dipoles take the band edge's own slope, in place of the program's estimated offset.", "known_error": "Against measurements, and as a share of their mean size, HSE06 missed the volumes of 12 dopants in Si, Ge, GaAs and diamond by 20% on average, the pressure shifts of 16 levels in Si, Ge, GaAs and InP by 19%, and the traceless dipoles of 6 defects in Si and diamond by 26%, with every clear sign right. Most of those levels' shifts are largely the band's own. No other host was checked, and so no oxide or nitride.", "definitions": "Strain and stress are positive in tension. The conventional cell's a lies along x and its b in the plane of x and y, and tensors are listed as xx, yy, zz, yz, xz and xy. The elastic dipole is minus the formation energy's slope in the strain, with the atoms' chemical potentials fixed. The relaxation volume is that energy's slope in the pressure, where 1 Å³ is 6.24 meV/GPa. It's the crystal's change of volume at a fixed number of sites. An atom's listed neighbours are only its nearest, and may leave out bonds that are over about a tenth longer. A charged defect's values depend on where its electrons go, and have the Fermi level tied to the valence band's top unless they name the conduction band. Where a strain splits either edge, dipoles and slopes take its mean, while the series takes the highest valence state and the lowest conduction one. Under biaxial strain the crystal is a film on the named plane with a free face, and under uniaxial stress a bar along the named direction with free sides, both by linear elasticity. The values hold only for the printed form and its copies under the host's symmetry. Any form on an unlike site or along an unlike bond wasn't strained, though it can lie close in energy and have slopes of the other sign.", "notes": ["By the search it can also take the charge +2 and +4, at which it wasn't strained.", "All the methods share a supercell and k-point that needn't have the host's symmetry. Where an unpaired electron has nearly equal orbitals to choose from, that can pick one or turn the dipole."], "host_crystal": {"space_group": "P2_1/c", "a_b_c_Å": {"HSE06": [5.15, 5.197, 5.323], "DD-r²SCAN": [5.135, 5.199, 5.305], "r²SCAN": [5.153, 5.225, 5.33]}, "β_in_HSE06_degrees": 99.6, "volume_per_atom_Å3": {"HSE06": 11.71, "DD-r²SCAN": 11.65, "r²SCAN": 11.8}, "bulk_modulus_GPa": {"HSE06": 203, "DD-r²SCAN": 185, "r²SCAN": 176}, "elastic_constants_in_HSE06_GPa": {"C11": 344, "C12": 177, "C13": 107, "C15": 45, "C22": 393, "C23": 170, "C25": -6, "C33": 293, "C35": 1, "C44": 87, "C46": -10, "C55": 92, "C66": 130}, "band_gap_eV": {"HSE06": 5.3, "DD-r²SCAN": 6.02, "r²SCAN": 4.15}, "gap_under_pressure_meV_per_GPa": {"HSE06": -3.6, "DD-r²SCAN": 1.9, "r²SCAN": 0.8}, "dipole_to_add_per_unit_charge_for_the_conduction_band_in_HSE06_eV": [0.1, 3.7, -3.5, 0.0, -2.1, 0.0]}, "states": [{"charge": 1, "net_spin_μB": 1, "structure_in_HSE06": {"point_group_within_0.04_Å": "1", "in_words": "One Cl has 1 Ta at 2.37 Å, 1 Zr at 2.44 Å, 1 Zr at 2.61 Å and 5 O at 2.61 to 2.83 Å, and lies 0.68 Å from a site of O, which in the perfect crystal has 3 neighbours at a mean 2.08 Å. One Ta has 6 O at 2.04 to 2.19 Å and 1 Cl at 2.37 Å, and lies 0.34 Å from a site of Zr, which in the perfect crystal has 7 neighbours at a mean 2.15 Å. The host's other largest moves are O by 0.33 Å and Zr by 0.32 Å. The largest moments, in μB, are 0.63 on Ta.", "nearest_atoms_Å": ["Ta -1.09 0.45 0.14", "Cl 1.07 -0.48 -0.11", "O -2.55 1.44 1.16", "O -0.14 0.91 1.91", "O -2.03 1.34 -1.51", "O 0.21 1.95 -0.53", "O -1.50 -1.09 -1.26", "O -1.91 -1.21 1.31", "Zr 2.28 -2.58 -0.42", "Zr 1.69 -0.11 2.39", "O 3.15 -1.32 1.34", "O 1.50 -1.87 -2.38", "O 2.76 1.41 1.14"]}, "Bader_charges_and_volumes_in_HSE06": "Cl -0.68 e and 18.4 Å³; Ta +2.64 e and 10.2 Å³; the perfect host's O -1.36 e and 12.7 Å³; the perfect host's Zr +2.73 e and 9.8 Å³", "elastic_dipole_eV": {"HSE06": [3.9, 13.3, -0.2, 3.1, 1.1, -7.8], "DD-r²SCAN": [2.4, 12.8, -3.4, 2.9, 1.7, -7.8], "r²SCAN": [2.6, 12.0, -2.3, 2.8, 1.3, -7.5]}, "relaxation_volume_Å3": {"HSE06": 2.3, "DD-r²SCAN": -1.2, "r²SCAN": -0.3}, "relaxation_volume_with_the_Fermi_level_at_the_conduction_band_Å3": {"HSE06": 1.8, "DD-r²SCAN": -0.8, "r²SCAN": -0.2}, "slopes_of_the_formation_energy": {"meV_per_%_of_biaxial_strain": {"(0 0 1)": {"HSE06": -169, "DD-r²SCAN": -181, "r²SCAN": -165}}, "meV_per_%_of_strain_under_uniaxial_stress": {"[1 0 0]": {"HSE06": 20, "DD-r²SCAN": 42, "r²SCAN": 31}}}}, {"charge": 0, "net_spin_μB": 2, "structure_in_HSE06": {"point_group_within_0.04_Å": "1", "in_words": "One Cl has 1 Ta at 2.36 Å, 1 Zr at 2.44 Å, 1 Zr at 2.61 Å and 5 O at 2.63 to 2.83 Å, and lies 0.69 Å from a site of O, which in the perfect crystal has 3 neighbours at a mean 2.08 Å. One Ta has 6 O at 2.10 to 2.21 Å and 1 Cl at 2.36 Å, and lies 0.33 Å from a site of Zr, which in the perfect crystal has 7 neighbours at a mean 2.15 Å. The host's other largest moves are O by 0.34 Å, Zr by 0.31 Å and O by 0.31 Å. The largest moments, in μB, are 1.20 on Ta.", "nearest_atoms_Å": ["Ta -1.09 0.43 0.14", "Cl 1.07 -0.46 -0.12", "O -2.58 1.46 1.21", "O -0.14 0.91 1.98", "O 0.22 1.99 -0.52", "O -2.05 1.38 -1.55", "O -1.91 -1.24 1.32", "O -1.48 -1.19 -1.32", "Zr 2.27 -2.57 -0.41", "Zr 1.68 -0.09 2.40", "O 3.15 -1.31 1.34", "O 1.50 -1.87 -2.39", "O 2.77 1.42 1.14"]}, "Bader_charges_and_volumes_in_HSE06": "Cl -0.70 e and 18.5 Å³; Ta +2.25 e and 11.7 Å³", "elastic_dipole_eV": {"HSE06": [7.2, 12.8, -0.2, 3.3, -0.2, -7.1], "DD-r²SCAN": [6.8, 12.8, -1.7, 3.3, 0.3, -7.0], "r²SCAN": [6.5, 11.5, -1.2, 3.1, 0.0, -7.2]}, "relaxation_volume_Å3": {"HSE06": 3.5, "DD-r²SCAN": 1.7, "r²SCAN": 2.1}, "slopes_of_the_formation_energy": {"meV_per_%_of_biaxial_strain": {"(0 0 1)": {"HSE06": -203, "DD-r²SCAN": -212, "r²SCAN": -193}}, "meV_per_%_of_strain_under_uniaxial_stress": {"[1 0 0]": {"HSE06": -22, "DD-r²SCAN": -10, "r²SCAN": -17}}}}, {"charge": -2, "net_spin_μB": 0, "structure_in_HSE06": {"point_group_within_0.1_Å": "1", "in_words": "One Ta has 5 O at 2.01 to 2.23 Å, 1 Cl at 2.46 Å and 1 Zr at 2.69 Å, and lies 0.70 Å from a site of Zr, which in the perfect crystal has 7 neighbours at a mean 2.15 Å. One Cl has 1 Zr at 2.44 Å, 1 Ta at 2.46 Å, 1 Zr at 2.64 Å and 5 O at 2.65 to 2.92 Å, and lies 0.58 Å from a site of O, which in the perfect crystal has 3 neighbours at a mean 2.08 Å. The host's other largest moves are O by 0.67 Å and O by 0.34 Å.", "nearest_atoms_Å": ["Ta -1.01 -0.63 0.31", "Cl 0.99 0.66 -0.29", "O 0.25 -0.90 1.85", "O 0.38 -1.88 -0.72", "O -1.78 1.25 1.07", "O -2.89 -1.47 1.04", "O -1.87 -1.18 -1.67", "Zr 2.34 2.66 -0.64", "Zr 1.86 0.24 2.17", "Zr -1.21 -2.27 2.43", "O 1.59 2.00 -2.62", "O 3.28 1.45 1.08", "O -1.45 1.46 -1.67"]}, "Bader_charges_and_volumes_in_HSE06": "Ta +1.77 e and 13.2 Å³; Cl -0.71 e and 19.4 Å³", "elastic_dipole_eV": {"HSE06": [21.9, 18.1, 0.0, -4.5, -0.5, 7.1], "DD-r²SCAN": [23.5, 17.5, 2.2, -4.4, -0.6, 7.4], "r²SCAN": [22.0, 16.2, 2.5, -4.2, -0.7, 6.8]}, "relaxation_volume_Å3": {"HSE06": 8.8, "DD-r²SCAN": 10.1, "r²SCAN": 10.3}, "relaxation_volume_with_the_Fermi_level_at_the_conduction_band_Å3": {"HSE06": 10.0, "DD-r²SCAN": 9.5, "r²SCAN": 10.1}, "slopes_of_the_formation_energy": {"meV_per_%_of_biaxial_strain": {"(0 0 1)": {"HSE06": -402, "DD-r²SCAN": -390, "r²SCAN": -360}}, "meV_per_%_of_strain_under_uniaxial_stress": {"[1 0 0]": {"HSE06": -150, "DD-r²SCAN": -160, "r²SCAN": -153}}}}], "levels": [{"transition": "(+1/0)", "above_the_valence_band_eV": {"HSE06": 4.57, "DD-r²SCAN": 4.93, "r²SCAN": 3.76}, "growth_of_its_distance_from_the_valence_band_meV_per_GPa": {"HSE06": 7, "DD-r²SCAN": 18, "r²SCAN": 15}, "growth_of_its_distance_from_the_conduction_band_meV_per_GPa": {"HSE06": -11, "DD-r²SCAN": -16, "r²SCAN": -14}}, {"transition": "(0/-2)", "notes": ["In r²SCAN it lies outside the gap."], "above_the_valence_band_eV": {"HSE06": 5.06, "DD-r²SCAN": 5.6, "r²SCAN": 4.27}, "growth_of_its_distance_from_the_valence_band_meV_per_GPa": {"HSE06": 17, "DD-r²SCAN": 26, "r²SCAN": 25}, "growth_of_its_distance_from_the_conduction_band_meV_per_GPa": {"HSE06": -20, "DD-r²SCAN": -24, "r²SCAN": -25}}], "agreement_of_the_methods": "Each of the defect's volumes and slopes has 3 methods. Of the 15 that aren't close to zero, they differ on the sign of 2 (the volume of the charge +1 and the volume of the charge +1 at the conduction band), and their range is a median 31% of the largest size. They agree on the order of the charges' volumes.", "series_in_HSE06": {"hydrostatic_pressure": {"volume_change_%": [-1.5, 0.0, 1.5], "pressure_GPa": [2.91, 0.0, -3.05], "band_gap_eV": [5.294, 5.296, 5.311], "charge_+1": {"change_in_formation_energy_meV": [19, 0, -73], "the_same_at_the_conduction_band_meV": [17, 0, -58], "mean_distance_from_Cl_to_its_1_nearest_Ta_Å": [2.363, 2.368, 2.373], "mean_distance_from_Ta_to_its_6_nearest_O_Å": [2.092, 2.099, 2.106]}, "charge_0": {"change_in_formation_energy_meV": [54, 0, -82], "mean_distance_from_Cl_to_its_1_nearest_Ta_Å": [2.352, 2.358, 2.363], "mean_distance_from_Ta_to_its_6_nearest_O_Å": [2.149, 2.158, 2.167]}, "charge_-2": {"change_in_formation_energy_meV": [176, 0, -166], "mean_distance_from_Ta_to_its_5_nearest_O_Å": [2.142, 2.146, 2.151], "mean_distance_from_Cl_to_its_2_nearest_Zr_Å": [2.551, 2.542, 2.534]}, "(+1/0)_above_the_valence_band_eV": [4.607, 4.572, 4.563], "(0/-2)_above_the_valence_band_eV": [5.125, 5.064, 5.022]}, "biaxial_strain_on_(0 0 1)": {"strain_%": [-2.0, -1.0, 0.0, 1.0, 2.0], "stress_GPa": [-8.19, -4.09, 0.0, 3.97, 7.74], "volume_change_per_unit_strain": 1.05, "band_gap_eV": [5.553, 5.396, 5.296, 5.226, 5.17], "rise_of_the_valence_top_beyond_its_mean_slope_meV": [-42, -12, 0, -10, -36], "charge_+1": {"change_in_formation_energy_meV": [347, 167, 0, -173, -357], "the_same_at_the_conduction_band_meV": [604, 267, 0, -243, -483], "mean_distance_from_Cl_to_its_1_nearest_Ta_Å": [2.336, 2.353, 2.368, 2.383, 2.4], "mean_distance_from_Ta_to_its_6_nearest_O_Å": [2.087, 2.093, 2.099, 2.104, 2.109]}, "charge_0": {"change_in_formation_energy_meV": [438, 208, 0, -202, -401], "mean_distance_from_Cl_to_its_1_nearest_Ta_Å": [2.34, 2.349, 2.358, 2.368, 2.38], "mean_distance_from_Ta_to_its_6_nearest_O_Å": [2.141, 2.15, 2.158, 2.166, 2.172]}, "charge_-2": {"change_in_formation_energy_meV": [902, 425, 0, -385, -743], "mean_distance_from_Ta_to_its_5_nearest_O_Å": [2.137, 2.142, 2.146, 2.15, 2.152], "mean_distance_from_Cl_to_its_2_nearest_Zr_Å": [2.512, 2.529, 2.542, 2.552, 2.562]}, "(+1/0)_above_the_valence_band_eV": [4.663, 4.613, 4.572, 4.543, 4.527], "(0/-2)_above_the_valence_band_eV": [5.297, 5.173, 5.064, 4.973, 4.894]}, "uniaxial_stress_along_[1 0 0]": {"strain_%": [-1.0, 0.0, 1.0], "stress_GPa": [-2.3, 0.0, 2.43], "volume_change_per_unit_strain": 0.47, "band_gap_eV": [5.296, 5.296, 5.285], "charge_+1": {"change_in_formation_energy_meV": [-25, 0, 12], "the_same_at_the_conduction_band_meV": [-25, 0, 1], "mean_distance_from_Cl_to_its_1_nearest_Ta_Å": [2.361, 2.368, 2.375], "mean_distance_from_Ta_to_its_6_nearest_O_Å": [2.099, 2.099, 2.099]}, "charge_0": {"change_in_formation_energy_meV": [19, 0, -26], "mean_distance_from_Cl_to_its_1_nearest_Ta_Å": [2.352, 2.358, 2.364], "mean_distance_from_Ta_to_its_6_nearest_O_Å": [2.158, 2.158, 2.158]}, "charge_-2": {"change_in_formation_energy_meV": [148, 0, -152], "mean_distance_from_Ta_to_its_5_nearest_O_Å": [2.146, 2.146, 2.147], "mean_distance_from_Cl_to_its_2_nearest_Zr_Å": [2.554, 2.542, 2.531]}, "(+1/0)_above_the_valence_band_eV": [4.616, 4.572, 4.534], "(0/-2)_above_the_valence_band_eV": [5.129, 5.064, 5.002]}}, "run_times": ["HSE06 relaxation and search for lower states of the perfect supercell, in the DFT code (144 atoms): 37 s on one H200.", "HSE06 relaxation and search for lower states, in the DFT code, 3 runs (144 atoms): 35 to 65 s each on one H100.", "HSE06 relaxations and searches for lower states under strain of the perfect supercell, in the DFT code, 2 runs (144 atoms): 54 to 107 s each on one H100.", "HSE06 relaxations and searches for lower states under strain of the perfect supercell, in the DFT code (144 atoms): 51 s on one H200.", "HSE06 relaxations and searches for lower states under strain, in the DFT code, 3 runs (144 atoms): 247 to 341 s each on one H100.", "DD-r²SCAN relaxation and search for lower states of the perfect supercell, in the DFT code (144 atoms): 49 s on one H200.", "DD-r²SCAN relaxation and search for lower states, in the DFT code, 3 runs (144 atoms): 47 to 90 s each on one H100.", "r²SCAN relaxation and search for lower states of the perfect supercell, in the DFT code (144 atoms): 147 s on 8 vCPUs (AMD EPYC).", "r²SCAN relaxation and search for lower states, in the DFT code, 3 runs (144 atoms): 453 to 732 s each on 8 vCPUs (AMD EPYC 9755)."]}